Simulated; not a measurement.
{"what": "One Ar atom of 50 eV hits bare Si(100), with buckled dimers (p(2×2)), at 55° from the normal, as an ion from a plasma would", "aimed_at": "point 1 of an evenly scattered sequence, travelling at 198° from the x axis", "series": "Other records change one of the energy, the projectile, the angle, the aim and the surface.", "method": "Born–Oppenheimer dynamics on r²SCAN forces from plane-wave PAW DFT in VASP, at a cutoff of 400 eV, with the PAW files Si_GW, H_GW and Ar_GW, the Γ point, Gaussian smearing of 0.08 eV and no dipole correction. Our script moved the atoms by velocity Verlet, with a varying time step. The slab was relaxed in r²SCAN, to forces of 0.04 eV/Å, and starts at rest, with no thermal or zero-point motion. The Ar arrives as a neutral atom with 50 eV far from the surface, and stands for an ion that has been neutralised on its way in. The atoms at the slab's back are on weak springs, with friction and a mass of at least 16 daltons, so that they take up the shock as a deep solid would. Atoms over 6.1 Å to the side of the first contact have a weaker friction, which takes up what would have spread sideways, unless the projectile has touched them or they're off their sites. Spin-polarised states are tried as atoms come loose. They're also tried every 70 steps while a bond is broken. From 178 fs on, up to 32 more trials come every four steps while a recoil of B, C, N, O, S, Se, Mo or W that has been torn from its bonds has no moment, or has come back with a high spin (when a lower one is tried), and up to 20 of them every ten steps while a bond is broken and there's no spin. A torn recoil counts as loose. If a trial's state is lower, and the atom or group that gains the moment is loose, that gets the difference back as motion, having been pulled back by too high a state. Otherwise the difference is lost. Whatever comes clear of the slab is taken out of the cell, and its energy is corrected for the rest of its way by calculating it and the slab apart. The run ends 60 fs after the last atom had 1 eV or was on its way out, or at a limit of time or steps. It goes on for up to 510 fs after the hardest collision while a halogen, or a projectile heavier than He, is driven in and most of the energy is potential, since it may then rebound. This one first stopped at 178 fs, and was continued in case a displaced atom had been slow only at its turning point. If a bond has changed, an atom other than H is over 2 Å from its place, or the slab has gained or lost an atom, it's then relaxed with its back held, which is a sudden quench.", "surface": "The slab was cut from the bulk crystal, with 7 atomic layers and an H-capped back. The lowest 2 layers and their H are held. The p(2×2) buckling stands in for the real face's closely related c(4×2). For this impact it was repeated sideways, to 2 times the area and thickened by 2.7 Å of its crystal. The cell is Si₁₄₄H₃₂, over 236 Å², and 11.9 Å thick. Here only 64 atoms count as its back, and the rest are free.", "known_errors": "This is one trajectory, and no yield or mean. The first collision changes smoothly with the aim and the energy, but what leaves and what damage stays can change wholly with a shift of a few tenths of an Å, as a real surface's vibrations would bring. The surface is undamaged, where one under a plasma is soon disordered. The electrons stay in their ground state, so an ion's neutralisation energy and any heating of the electrons are left out. Along the part of its path that lies no more than 1 Å outside the slab, Lindhard and Scharff's formula puts the projectile's loss to them at 1.2 eV (2% of its energy), which is only a rough guide for so slow an atom. The usual cells' sizes and frictions were tested with the learned potential NEP89 and a ZBL repulsion, on 780 impacts of Ar at 25 to 75 eV on 13 surfaces, against cells of about 800 to 1,500 atoms, which for the amorphous ones were wider but no deeper. The projectile's fate was the same in 97%, and the energy that it kept differed by a mean 0.4% of the impact's. Where either cell lost an atom off its top, both lost as many in about 70%. The counts of broken bonds differed by 28% of their mean. This sort of impact hasn't been checked against measurements.", "depths": "Depths count down from the host's top, which is the highest atom of its own elements in the slab at rest, outside any loose molecule, and are negative above that. Bonds are judged by distance.", "first_atoms_near_the_line_of_flight_in_r²SCAN": [{"atom": "Si", "depth_Å": 0.0, "off_the_line_by_Å": 0.8, "bonded_to": "3 Si", "its_shortest_bond_Å": 2.32}, {"atom": "Si", "depth_Å": 1.43, "off_the_line_by_Å": 1.31, "bonded_to": "4 Si", "its_shortest_bond_Å": 2.33}, {"atom": "Si", "depth_Å": 0.7, "off_the_line_by_Å": 1.26, "bonded_to": "3 Si", "its_shortest_bond_Å": 2.32}, {"atom": "Si", "depth_Å": 2.98, "off_the_line_by_Å": 1.92, "bonded_to": "4 Si", "its_shortest_bond_Å": 2.33}], "outcome_in_r²SCAN": "The Ar is reflected, and keeps 21.93 eV (43.9% of its energy). Nothing else leaves within 529 fs. Once relaxed, atoms of the slab that have moved by over 1 Å: 6 Si (the deepest began 5.5 Å beneath the host's top). The furthest move is 3.70 Å. Bonds between its remaining atoms that are broken: 9 Si–Si. New ones: 14 Si–Si (2.39 to 2.76 Å).", "the_trajectory_in_r²SCAN": {"fs": 529, "steps": 240, "the_projectile's_greatest_depth_Å": -0.88, "its_closest_approaches_Å": {"Si": 1.45}, "falls_to_a_lower_electronic_state": ["0.05 eV at 78 fs"], "what_came_clear": [{"what": "Ar", "through": "the top", "clear_after_fs": 118, "kinetic_energy_far_away_eV": 21.93, "degrees_from_the_normal": 62, "turned_by_degrees": 67, "cost_of_the_rest_of_its_way_when_taken_out_eV": 0.02}], "greatest_kinetic_energy_of_one_of_the_slab's_atoms_eV": {"Si": {"in_the_trajectory": 20.73, "from_a_head-on_collision_of_two_free_atoms": 48.48}}, "where_the_energy_is_at_the_end_eV": {"the_motion_of_all_that_left": 21.93, "the_motion_of_all_that_stayed": 3.49, "potential_energy": 9.72, "taken_up_by_friction": 15.06, "lost_in_changes_of_electronic_state": 0.05, "lost_by_the_total's_error": -0.25}, "some_steps": {"columns": ["fs", "the projectile's depth, Å", "its kinetic energy, eV", "its nearest atom, Å", "the slab's kinetic energy, eV", "the potential energy, eV"], "rows": [[0.8, -2.63, 50.02, "Si 3.75", 0.0, -0.02], [5.0, -2.25, 49.86, "Si 3.11", 0.0, 0.16], [9.2, -1.88, 49.0, "Si 2.50", 0.01, 1.04], [13.5, -1.51, 46.41, "Si 1.92", 0.13, 3.48], [18.0, -1.17, 35.59, "Si 1.49", 2.95, 11.54], [19.0, -1.11, 31.73, "Si 1.45", 5.38, 13.02], [23.5, -0.96, 24.01, "Si 1.70", 19.34, 6.6], [30.1, -0.89, 23.3, "Si 2.52", 22.55, 4.19], [49.0, -0.96, 21.39, "Si 2.07", 13.84, 14.84], [68.2, -1.43, 21.87, "Si 2.78", 18.47, 9.72], [93.7, -2.39, 21.22, "Si 2.53", 8.76, 19.68], [112.8, -3.3, 21.93, "Si 3.83", 6.28, 18.68], [154.4, null, null, null, 6.78, 15.33], [490.4, null, null, null, 4.42, 9.38]]}}, "the_hardest_collision": {"about": "The step with the greatest force on the projectile, before anything had left. Its potential energy counts from the slab at rest and the projectile far away, and is a single point in each method on r²SCAN's structures. ", "fs": 19.0, "depth_Å": -1.11, "nearest_atom": "Si", "distance_Å": 1.45, "r²SCAN_force_eV_per_Å": 49.9, "the_projectile's_kinetic_energy_eV": 31.73, "potential_energy_eV": {"r²SCAN": 13.02, "r²SCAN+rVV10": 12.89, "PBEsol": 12.53, "RPBE": 13.53}, "the_methods'_spread": "1.00 eV, which is 2% of the impact's energy"}, "afterwards": {"about": "The slab was relaxed in r²SCAN to forces of 0.07 eV/Å, which can leave a few tenths of an eV of strain. The lasting energy is that of this slab, and of each atom or group that was taken out, relaxed and at rest, over the untouched slab's and the free projectile's. The other methods' are single points on r²SCAN's structures. One k-point couples the damage to its periodic images, so each method's value includes +1.07 eV, by which a shifted 2×2 mesh changes r²SCAN's on the same structures. Each atom's places are those of its periodic image that began nearest the first contact, which needn't be the one that was pushed.", "lasting_energy_eV (negative is downhill)": {"r²SCAN": 5.15, "r²SCAN+rVV10": 5.03, "PBEsol": 3.89, "RPBE": 4.63}, "methods_on_its_sign": "they agree", "starting_places_with_no_like_atom_within_1_Å": "6 Si", "the_furthest_moves_of_over_1_Å": ["Si from -1.78 -0.08 0.00 to -3.50 1.64 -2.80", "Si from -3.34 1.48 -0.71 to -5.30 3.44 0.62", "Si from -1.27 -0.59 -5.55 to -1.21 -0.65 -3.81", "Si from -2.66 0.81 -4.31 to -2.03 0.17 -5.76", "Si from -2.53 3.54 -1.45 to -3.51 3.58 -0.98", "Si from -5.40 0.67 -1.45 to -5.43 1.66 -0.99"]}, "starting_structure": {"about": "36 atoms at and beneath the first contact, relaxed in r²SCAN. All places are in Cartesian Å, with x and y from the aim, and z from the host's top. The line of flight crosses x = y = 0 at z = 1.99.", "cell": [[10.872, 10.872, 0.0], [-10.872, 10.872, 0.0], [0.0, 0.0, 25.9]], "r²SCAN_gap_on_these_k-points_eV": 0.43, "atoms": ["Si -1.78 -0.08 0.00", "Si 3.65 5.36 0.00", "Si -0.88 4.45 -0.01", "Si 4.55 -0.98 -0.01", "Si -6.32 -0.98 -0.01", "Si -0.88 -6.42 -0.01", "Si -4.76 -2.54 -0.70", "Si 0.69 2.89 -0.71", "Si 2.09 -3.95 -0.71", "Si -3.34 1.48 -0.71", "Si -0.12 0.83 -1.43", "Si -2.70 -1.73 -1.43", "Si 2.74 3.70 -1.44", "Si 2.91 -1.90 -1.45", "Si -2.53 3.54 -1.45", "Si 0.04 -4.76 -1.45", "Si -5.40 0.67 -1.45", "Si 5.47 0.67 -1.45", "Si 0.04 6.11 -1.45", "Si -1.33 -3.25 -2.67", "Si 1.39 -0.53 -2.67", "Si 4.11 2.19 -2.68", "Si -1.32 2.18 -2.98", "Si -4.04 -0.53 -2.98", "Si 1.39 4.90 -2.98", "Si 4.11 -3.25 -2.98", "Si 0.05 -1.92 -4.08", "Si 2.73 0.85 -4.08", "Si -2.71 -4.59 -4.08", "Si -2.66 0.81 -4.31", "Si 0.01 3.57 -4.31", "Si -1.27 -0.59 -5.55", "Si 1.41 2.17 -5.55", "Si 1.37 -3.23 -5.55", "Si 4.05 -0.48 -5.55", "Si 0.05 0.81 -6.90"]}, "run_times": ["r²SCAN relaxation in VASP (176 atoms): 1,310 s on 32 vCPUs (Intel Xeon).", "single points of a free atom or molecule in VASP, in several spin states (r²SCAN) (1 atoms): 32 s on 16 vCPUs (AMD EPYC).", "a leg of a r²SCAN trajectory in VASP, 7 runs (177 atoms): 1,791 to 7,995 s each on 32 vCPUs (AMD EPYC, Intel Xeon).", "r²SCAN relaxation in VASP, after an impact, 2 runs (176 atoms): 3,550 to 3,792 s each on 32 vCPUs (AMD EPYC).", "single points in VASP (r²SCAN, r²SCAN+rVV10, PBEsol, RPBE), 3 runs (176 to 177 atoms): 286 to 807 s each on 32 vCPUs (AMD EPYC).", "single points of a free atom or molecule in VASP, in several spin states (r²SCAN, r²SCAN+rVV10, PBEsol, RPBE) (1 atoms): 54 s on 16 vCPUs (AMD EPYC).", "single point in VASP (r²SCAN), 2 runs (176 atoms): 540 to 1,688 s each on 32 vCPUs (Intel Xeon).", "r²SCAN single point in VASP, with Bader's charges by critic2 (176 atoms): 283 s on 32 vCPUs (AMD EPYC)."]}